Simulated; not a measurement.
{"formula": "La2BiInO7", "space_group": "Imma", "property": "band gap", "method": {"name": "HSE06, without phonons or spin–orbit coupling, but for the values that name the coupling", "program": "dft", "known_error": "In our tests on 31 oxides and halides of Zn, Cd, Ga, In, Ge, Sn or Sb, HSE06's gap was nearly always narrower than the measured one, by 0.55 eV on average."}, "notes": ["The change that spin–orbit coupling makes to the gap is from HSE06 made self-consistent with it."], "structure": {"cell": {"a": 7.649, "b": 7.818, "c": 10.889}, "sites": [["La", "4a", 0, 0, 0], ["La", "4c", 0.25, 0.25, 0.25], ["Bi", "4b", 0, 0, 0.5], ["In", "4d", 0.25, 0.25, 0.75], ["O", "4e", 0, 0.25, 0.1264], ["O", "4e", 0, 0.25, 0.4209], ["O", "4e", 0, 0.25, 0.8427], ["O", "16j", 0.2043, 0.033, 0.6255]], "relaxed_in": "r²SCAN", "starting_structure": "a guess, made by putting other elements into another crystal's structure, and relaxing or resizing it with learned potentials"}, "values": {"band_gap_eV": 2.16, "gap_type": "direct", "valence_top_at": "Γ", "conduction_bottom_at": "Γ", "least_direct_gap_eV": 2.16, "band_gap_with_spin_orbit_eV": 2.19, "least_direct_gap_with_spin_orbit_eV": 2.19}, "ground_state": {"method": "r²SCAN", "program": "dft", "energy_above_hull_meV_per_atom": 0, "band_gap_eV": 1.37, "band_gap_with_spin_orbit_eV": 1.39, "magnetic_order": "none"}, "run_times": {"this_property": ["HSE06 single point with band energies (22 atoms, 48 k-points, bands at 3 k-points): 53 s on 16 vCPUs (AMD EPYC).", "HSE06 single point (22 atoms, 16 k-points): 15 s on 16 vCPUs (AMD EPYC).", "HSE06+SOC single point (22 atoms, 16 k-points): 2.6 min on 16 vCPUs (AMD EPYC).", "Together these used 60 vCPU-minutes."]}}